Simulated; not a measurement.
{"material": "Al2La", "structure_type": "C15", "space_group": "Fd-3m (227)", "method": "Plane-wave PAW DFT, on a perfect, fully ordered crystal. r²SCAN, PBEsol and RPBE each relaxed it at 0 K within its space group, and searched its primitive cell for a lower electronic or magnetic state. Each keeps its own lattice. The main method is r²SCAN, whose lattice and moments any further method takes, with no such search. Spin–orbit coupling is left out unless it's named. The values are thermal means at 295 K over the interpolated bands' Fermi surface, of both spins. ρλ is the resistivity times the mean free path if every state has the same path, and at equal specularity and reflection a lower one usually means that walls and grain boundaries cost less. Its mean is that of the mean conductivity. The ballistic conductance is per area of the named plane. Sheets are counted in the double-zone scheme where the space group sticks bands together. A separate HSE06 run did search for a lower state, and the doubts give its result. These values have no lab check of their own.", "conventional_cell_by_method": {"r²SCAN": {"a_A": 8.1341}, "PBEsol": {"a_A": 8.0605}, "RPBE": {"a_A": 8.2126}}, "primitive_cell_in_r²SCAN": {"vectors_A": [[0.0, 4.0671, 4.0671], [4.0671, 0.0, 4.0671], [4.0671, 4.0671, 0.0]], "fractional_sites": [["La", 0.5, 0.5, 0.5], ["La", 0.75, 0.75, 0.75], ["Al", 0.125, 0.125, 0.125], ["Al", 0.625, 0.125, 0.125], ["Al", 0.125, 0.625, 0.125], ["Al", 0.125, 0.125, 0.625]]}, "by_method": {"r²SCAN": {"rho_lambda_1e-16_ohm_m2": 16.5, "ballistic_conductance_1e15_S_m2": {"(001)": 0.454, "(110)": 0.448, "(111)": 0.454, "mean over all planes": 0.454}, "area_of_both_spins_per_A2": 18.5, "mean_speed_1e5_m_s": 4.77, "states_per_eV_and_atom": 0.609}, "PBEsol": {"rho_lambda_1e-16_ohm_m2": 15.6, "ballistic_conductance_1e15_S_m2": {"(001)": 0.482, "(110)": 0.472, "(111)": 0.482, "mean over all planes": 0.48}, "area_of_both_spins_per_A2": 19.6, "mean_speed_1e5_m_s": 4.47, "states_per_eV_and_atom": 0.659}, "RPBE": {"rho_lambda_1e-16_ohm_m2": 16.3, "ballistic_conductance_1e15_S_m2": {"(001)": 0.463, "(110)": 0.454, "(111)": 0.462, "mean over all planes": 0.461}, "area_of_both_spins_per_A2": 18.8, "mean_speed_1e5_m_s": 4.23, "states_per_eV_and_atom": 0.724}, "r²SCAN with spin–orbit coupling": {"rho_lambda_1e-16_ohm_m2": 16.6, "ballistic_conductance_1e15_S_m2": {"(001)": 0.452, "(110)": 0.445, "(111)": 0.451, "mean over all planes": 0.451}, "area_of_both_spins_per_A2": 18.4, "mean_speed_1e5_m_s": 4.73, "states_per_eV_and_atom": 0.613}, "LAK": {"rho_lambda_1e-16_ohm_m2": 16.8, "ballistic_conductance_1e15_S_m2": {"(001)": 0.446, "(110)": 0.442, "(111)": 0.446, "mean over all planes": 0.446}, "area_of_both_spins_per_A2": 18.2, "mean_speed_1e5_m_s": 4.86, "states_per_eV_and_atom": 0.604}, "TASK": {"rho_lambda_1e-16_ohm_m2": 17.8, "ballistic_conductance_1e15_S_m2": {"(001)": 0.419, "(110)": 0.419, "(111)": 0.421, "mean over all planes": 0.421}, "area_of_both_spins_per_A2": 17.2, "mean_speed_1e5_m_s": 5.39, "states_per_eV_and_atom": 0.508}, "HSE06": {"rho_lambda_1e-16_ohm_m2": 16.0, "ballistic_conductance_1e15_S_m2": {"(001)": 0.468, "(110)": 0.461, "(111)": 0.469, "mean over all planes": 0.468}, "area_of_both_spins_per_A2": 19.1, "mean_speed_1e5_m_s": 4.94, "states_per_eV_and_atom": 0.661}}, "mean_rho_lambda": {"range_across_methods_as_percent_of_their_mean": 13.0, "over_copper's_in_the_same_functional": {"r²SCAN": 2.51, "PBEsol": 2.39, "RPBE": 2.35, "r²SCAN with spin–orbit coupling": 2.53, "LAK": 2.55, "TASK": 2.71, "HSE06": 2.44}}, "sheets_in_r²SCAN_at_0_K_with_at_least_1_percent_of_the_area": [{"copies": 1, "form": "open", "percent_of_the_area": 59.0, "mean_speed_1e5_m_s": 4.0}, {"copies": 1, "form": "closed, around electrons", "percent_of_the_area": 32.0, "mean_speed_1e5_m_s": 5.79}, {"copies": 1, "form": "open", "percent_of_the_area": 8.6, "mean_speed_1e5_m_s": 6.36}, {"copies": 4, "form": "closed, around holes", "percent_of_the_area": 1.0, "mean_speed_1e5_m_s": 4.51}], "percent_of_the_projected_states_within_0.1_eV_of_the_Fermi_level_in_r²SCAN": {"La s": 2, "La p": 3, "La d": 43, "La f": 5, "Al s": 3, "Al p": 43, "Al d": 1}, "notes_on_the_results": {"doubts": ["In HSE06 the program warned of a possible lower state, with a gap or unpaired spins, though true metals can get that warning too. A search of the primitive cell found none."]}, "run_times": ["r²SCAN relaxation of the crystal, with a search for lower electronic states, in the DFT code (6 atoms): 32 s on 16 vCPUs (AMD EPYC).", "PBEsol relaxation of the crystal, with a search for lower electronic states, in the DFT code (6 atoms): 29 s on 32 vCPUs (AMD EPYC).", "RPBE relaxation of the crystal, with a search for lower electronic states, in the DFT code (6 atoms): 28 s on 32 vCPUs (AMD EPYC).", "r²SCAN Fermi surface, in the DFT code (6 atoms): 18 s on 16 vCPUs (AMD EPYC).", "PBEsol Fermi surface, in the DFT code (6 atoms): 10 s on 16 vCPUs (AMD EPYC).", "RPBE Fermi surface, in the DFT code (6 atoms): 12 s on 16 vCPUs (AMD EPYC).", "r²SCAN with spin–orbit coupling Fermi surface, in the DFT code (6 atoms): 22 s on 16 vCPUs (Intel Xeon).", "LAK Fermi surface, in the DFT code (6 atoms): 16 s on 16 vCPUs (Intel Xeon).", "TASK Fermi surface, in the DFT code (6 atoms): 9 s on 16 vCPUs (AMD EPYC).", "HSE06 Fermi surface, in the DFT code (6 atoms): 24 s on 16 vCPUs (AMD EPYC).", "HSE06 Fermi surface after a search for lower electronic states, in the DFT code (6 atoms): 74 s on 16 vCPUs (AMD EPYC)."]}